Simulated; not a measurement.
{"property": "segregation of a dopant, solute or vacancy to a planar fault", "host": "ZnO", "host_structure": "wurtzite", "fault": "I1 stacking fault on (0 0 0 1)", "guest": "As on a site of O, at a charge of −1", "series": ["Guests on sites of O at the I1 stacking fault on (0 0 0 1) in wurtzite ZnO"], "definition": "A segregation energy is that of the cell with the guest at a site, less that with it at the reference, 11.4 Å from the fault's middle. A negative one means that the fault binds the guest. The cell has a uniform background of opposite charge, and no free carriers. The record is for this charge alone, which needn't be the stable one. The fault is polar: in r²SCAN an electron's potential energy steps by −0.082 eV across it, as the height rises towards the cation face. So a negative guest lies 0.082 eV higher anywhere below the fault, until free carriers screen the step. Its energies are shifted to count from the crystal on the other side, with the repeated cell's own field taken out. Every method takes r²SCAN's step, so they agree more than they otherwise would.", "method": "r²SCAN, with plane waves and PAW, in a fixed periodic cell of 216 sites, in which the faults lie 23 Å apart and the guest 11.2 Å from its images. The learned potential PET-MAD, which knows no charge, relaxed 24 starts, with the guest or its neighbours pushed off each site. r²SCAN relaxed every atom, from each ideal site, shaken and without symmetry. The plane waves faded out smoothly about a cutoff of 540 eV, with Gaussian smearing of 0.01 eV, and energies are taken to zero width. The k-mesh was 2×2×1, shifted off Γ. The DFT code's search for lower electronic states ran on each final structure, and included magnetic ones. HSE06 and PBEsol repeated the main sites as single points on r²SCAN's structures, at 510 and 510 eV. The structures were scaled by 0.999 for PBEsol, which brings the pure host to that functional's own volume. There is no spin–orbit coupling, and no vibration or temperature. Neighbours are listed out to 2.40 Å, or to 1.22 times the nearest one's distance if that is more.", "known_errors": "No segregation energy has been checked against a measurement. Wider or longer cells moved ten guests' energies by 0.003 eV (3%) on average, and at most by 0.019. A search with about three times the starts, and harder shakes, changed one of 32 cases drawn at random by over 0.01 eV: an interstitial H, by 0.08. None of those guests had a lone pair.", "segregation_energy_on_the_site_nearest_the_fault's_middle_eV": {"r2SCAN": -0.051, "HSE06": -0.068, "PBEsol": -0.039}, "agreement": "The methods agree on the sign. They span 0.029, or 55% of their mean size.", "sites": [{"height_ang": 0.99, "segregation_energy_eV": {"r2SCAN": -0.051, "HSE06": -0.068, "PBEsol": -0.039}, "r2SCAN": {"without_the_guest": {"stacking": "cubic", "neighbours_ang": "3 Zn at 1.971, 1 Zn at 1.983", "bader_charge_e": -1.29}, "neighbours_ang": "3 Zn at 2.280, 1 Zn at 2.293", "move_off_the_site_ang": 0.01, "bader_charge_e": -0.92, "gap_on_a_mesh_that_misses_the_band_edges_eV": 0.82}}, {"height_ang": -1.62, "segregation_energy_eV": {"r2SCAN": -0.028, "HSE06": -0.028, "PBEsol": -0.018}, "r2SCAN": {"without_the_guest": {"stacking": "hexagonal", "neighbours_ang": "3 Zn at 1.971, 1 Zn at 1.978", "bader_charge_e": -1.29}, "neighbours_ang": "3 Zn at 2.280, 1 Zn at 2.296", "move_off_the_site_ang": 0.03, "bader_charge_e": -0.9, "gap_on_a_mesh_that_misses_the_band_edges_eV": 0.79}}, {"height_ang": 3.6, "segregation_energy_eV": {"r2SCAN": 0.001}, "r2SCAN": {"without_the_guest": {"stacking": "hexagonal", "neighbours_ang": "3 Zn at 1.971, 1 Zn at 1.978", "bader_charge_e": -1.29}, "neighbours_ang": "3 Zn at 2.280, 1 Zn at 2.291", "move_off_the_site_ang": 0.0, "bader_charge_e": -0.93, "gap_on_a_mesh_that_misses_the_band_edges_eV": 0.82}}, {"height_ang": -4.23, "segregation_energy_eV": {"r2SCAN": 0.089}, "r2SCAN": {"without_the_guest": {"stacking": "hexagonal", "neighbours_ang": "3 Zn at 1.971, 1 Zn at 1.978", "bader_charge_e": -1.29}, "neighbours_ang": "3 Zn at 2.280, 1 Zn at 2.293", "move_off_the_site_ang": 0.01, "bader_charge_e": -0.92, "gap_on_a_mesh_that_misses_the_band_edges_eV": 0.73}}, {"height_ang": -9.44, "segregation_energy_eV": {"r2SCAN": 0.083}, "r2SCAN": {"without_the_guest": {"stacking": "hexagonal", "neighbours_ang": "3 Zn at 1.971, 1 Zn at 1.978", "bader_charge_e": -1.29}, "neighbours_ang": "3 Zn at 2.280, 1 Zn at 2.293", "move_off_the_site_ang": 0.0, "bader_charge_e": -0.92, "gap_on_a_mesh_that_misses_the_band_edges_eV": 0.74}}, {"height_ang": 11.42, "role": "the reference", "stands_at_eV": 0.0, "r2SCAN": {"without_the_guest": {"stacking": "hexagonal", "neighbours_ang": "3 Zn at 1.971, 1 Zn at 1.978", "bader_charge_e": -1.29}, "neighbours_ang": "3 Zn at 2.280, 1 Zn at 2.293", "move_off_the_site_ang": 0.0, "bader_charge_e": -0.92, "gap_on_a_mesh_that_misses_the_band_edges_eV": 0.76}}], "clean_fault_r2SCAN": {"energy_mJ_per_m2": 34.0, "expansion_along_the_normal_ang": 0.012, "volume_for_each_site_ang3": 11.82}, "perfect_crystal_r2SCAN": {"space_group": "P6_3mc (186)", "unstrained_cell_to_which_the_indices_refer": {"a_ang": 3.236, "b_ang": 3.236, "c_ang": 5.212, "alpha": 90.0, "beta": 90.0, "gamma": 120.0}, "bulk_modulus_at_fixed_shape_and_sites_GPa": 150, "unstrained_gap_eV": 1.26}, "structures_r2SCAN": {"about": "The atoms are those nearest the guest, in Å from it, with z along the fault's normal.", "cell_ang": [[9.707, -5.604, 0.0], [0.0, 11.208, 0.0], [-1.618, 0.934, 23.465]], "at_a_height_of_0.99_ang": ["As 0.000 0.000 0.000", "Zn -0.002 -2.156 0.743", "Zn 1.867 1.078 0.743", "Zn -1.868 1.076 0.742", "Zn -0.001 0.000 -2.293", "Zn -0.001 -0.001 3.086", "O 1.689 -0.976 -2.736", "O -1.689 -0.976 -2.737", "O -0.001 1.950 -2.737", "O 1.699 0.980 2.742", "O -1.701 0.980 2.741", "O -0.002 -1.964 2.742", "O 1.674 -2.935 0.023", "O -1.705 2.917 0.022", "O 1.704 2.918 0.023", "O 3.380 0.016 0.023", "O -1.676 -2.936 0.023", "O -3.381 0.016 0.022"], "at_the_reference": ["As 0.000 0.000 0.000", "Zn -0.002 -2.151 0.759", "Zn 1.862 1.075 0.758", "Zn -1.864 1.074 0.758", "Zn -0.001 0.000 -2.293", "Zn -0.001 0.000 3.098", "O -0.001 -1.944 -2.755", "O 1.683 0.972 -2.756", "O -1.685 0.972 -2.756", "O 1.661 -2.939 0.017", "O 3.376 0.030 0.017", "O -1.715 2.908 0.016", "O 1.714 2.909 0.016", "O -1.699 0.980 2.750", "O 1.698 0.981 2.751", "O -1.663 -2.940 0.016", "O -3.378 0.030 0.016", "O -0.001 -1.962 2.751"]}, "run_times": ["r²SCAN relaxation of the perfect crystal, in the DFT code (4 atoms): 13 s on 8 vCPUs (AMD EPYC).", "r²SCAN relaxation of a fault, with single points of it and of the perfect crystal, in the DFT code, 2 runs (18 to 38 atoms): 54 to 110 s each on 16 vCPUs (AMD EPYC).", "a search of a guest's sites and forms on the learned potential PET-MAD (216 atoms): 139 s on 16 vCPUs (Intel Xeon).", "r²SCAN runs of the wide cell without a guest, in the DFT code, 2 runs (216 atoms): 19 to 176 s each on 16 vCPUs (AMD EPYC).", "r²SCAN relaxation and single point of a guest at one site, in the DFT code, 6 runs (216 atoms): 400 to 572 s each on 16 vCPUs (AMD EPYC, Intel Xeon).", "HSE06 single points on r²SCAN's structures, in the DFT code (216 atoms): 72 s on one H100.", "PBEsol search for the perfect crystal's volume, in the DFT code (4 atoms): 4 s on 8 vCPUs (AMD EPYC).", "PBEsol single points on r²SCAN's structures, in the DFT code, 3 runs (216 atoms): 431 to 618 s each on 16 vCPUs (AMD EPYC 9755, Intel Xeon Platinum 8488C)."]}